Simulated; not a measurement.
{"material": "I4₁/amd YPO₄(100) on F-43m HfPdSn(110)", "family": "junctions of semiconductors and insulators", "design": {"substrate": "HfPdSn", "film": "YPO4", "fit": 1}, "method": "One abrupt interface between two stoichiometric slabs in vacuum, at 0 K, with the film strained to the substrate. Indices are on the axes of each space group's standard setting. Each crystal was relaxed beforehand in r²SCAN+rVV10 in VASP. The learned potential PET-MAD ranked its faces and endings, and with D3 chose the arrangement, and but for magnetic metals and some other magnets set the film's thinning and inner displacements and each slab's far face, which DFT holds as they are. r²SCAN+rVV10 in our DFT code (PAW, 480 eV, dipole correction) relaxed up to 6 Å on each side of the interface, and the same atoms of each slab alone, for up to three pairs of endings. The values are those of the pair with the highest work of separation less the cost of its two cuts, which is the potential's less what the bare slabs gain in DFT. Band edges are those of the unstrained bulk crystals in HSE06, plus any spin–orbit shift from r²SCAN in VASP, lined up by the atoms' potentials in each slab's middle, and followed to the interface along any field there.", "check_against_measurements": {"summary": "The valence offsets were compared with published measurements on 103 pairs, whatever face was measured, and the conduction offsets on 40, many of them derived from measured gaps. They were 0.91 and 0.93 eV off (root mean square). Half of the valence offsets were within 0.38 eV, but 19 missed by over 1 eV, and the worst by 3.9 eV. Sorted afterwards, those with a face that is said to be made neutral by a partly filled plane, or with a warning of a field, did no better than predicting no change, and those with a gap of over 6 eV were about 1.2 eV off. The work and the dipole are unchecked. About a fifth of the library was added after this comparison: most of its magnets, ordered alloys and semimetals, every crystal of over 24 atoms, and those with Pr, Nd or a noble gas.", "properties": {"valence offset": {"bar": "missed, with a mean error in a change of 0.92 eV, against a bar of 0.35 and 1.76 for predicting no change", "least_change_taken_as_resolved": "0.95 eV"}, "conduction offset": {"bar": "missed, with a mean error in a change of 0.70 eV, against a bar of 0.35 and 1.42 for predicting no change", "least_change_taken_as_resolved": "0.95 eV"}}}, "known_limit": "Our DFT code often warns that a k-mesh, which is shifted off Γ, lacks the crystal's symmetry. For 107 bulk crystals with that warning, the HSE06 gaps were within 0.1 eV of VASP's. Its effect on the slabs is untested.", "warnings": ["Nothing tests how far the two crystals would react in time, or whether this interface could be grown. Other faces, endings or oxygen contents can give very different values."], "substrate": {"formula": "HfPdSn", "space_group": "F-43m", "lattice_lengths_A": [6.301, 6.301, 6.301], "face": "(110)", "cells_in_the_ending": 1, "outer_planes_before_relaxing": "HfPdSn, HfPdSn at 2.2 Å", "on_the_relaxed_bare_face": "each element's outermost atom lies at a depth of 0.0 Å for Sn, 0.3 Å for Pd and 0.3 Å for Hf", "hse06_gap_eV": 0.58, "r2scan_rvv10_gap_without_spin_orbit_coupling_eV": 0.48, "spin_orbit_coupling_included": true, "bare_ionisation_energy_eV": 4.67, "bare_electron_affinity_eV": 4.09}, "film": {"formula": "YPO4", "space_group": "I4_1/amd", "lattice_lengths_A": [6.861, 6.861, 6.022], "face": "(100)", "cells_in_the_ending": 1, "outer_planes_before_relaxing": "O₂, Y₂P₂O₄ at 1.2 Å, O₂ at 2.4 Å", "on_the_relaxed_bare_face": "each element's outermost atom lies at a depth of 0.0 Å for O, 1.1 Å for P and 1.2 Å for Y", "note": "The lattice lengths are the unstrained crystal's, and the bare levels the strained film's.", "hse06_gap_eV": 7.87, "r2scan_rvv10_gap_without_spin_orbit_coupling_eV": 6.61, "spin_orbit_coupling_included": true, "bare_ionisation_energy_eV": 8.74, "bare_electron_affinity_eV": 0.87}, "fit": "2 cells of YPO₄(100) on 3 of HfPdSn(110), with [001] along [001], in 84.2 Å² and 234 atoms; the film is strained by +4.6% and −2.6% in the plane and −1.0% along its normal", "values": {"valence_offset_eV": -4.59, "conduction_offset_eV": 2.7, "work_of_separation_J_per_m2": 1.83, "shortest_distance_across_A": 2.06, "interface_dipole_eV": -0.53, "alignment": "straddling (type I), with the lower conduction edge in HfPdSn and the higher valence edge in HfPdSn"}, "standard_errors": {}, "definitions": {"valence_offset_eV": "The film's valence edge less the substrate's.", "conduction_offset_eV": "The film's conduction edge less the substrate's.", "work_of_separation_J_per_m2": "The energy to part the interface into two relaxed slabs, with the film still strained.", "shortest_distance_across_A": "The shortest distance between an atom of the substrate and one of the film.", "interface_dipole_eV": "How far joining raises the film's levels against the substrate's, from where a common vacuum level puts them."}, "search": ["the learned potential PET-MAD, with D3's dispersion, relaxed 32 placings, and has a work of separation of 1.92 J/m² for this one", "HfPdSn ends, before relaxing and in one cell of its face, in HfPdSn, HfPdSn at 2.2 Å", "YPO₄ ends, before relaxing and in one cell of its face, in O₂, Y₂P₂O₄ at 1.2 Å, O₂ at 2.4 Å"], "other_endings": [], "bonding": "shortest distance across 2.06 Å (O–Hf, the film's atom first); contacts within 1.17 times their covalent radii and 0.7 Å of both atoms' shortest: O–Hf 4.7 per nm² at 2.06–2.23 Å, Y–Sn 4.7 per nm² at 3.17–3.46 Å, Y–Pd 2.4 per nm² at 3.26–3.77 Å", "structure": {"cell_A": [[0.0, 6.301, 0.0], [-13.367, 0.0, 0.0], [0.0, 0.0, 56.0]], "symbols": "Hf Pd Sn Hf Pd Sn Hf Pd Sn Hf Pd Sn Hf Pd Sn Hf Pd Sn Hf Pd Sn Hf Pd Sn Hf Pd Sn Hf Pd Sn Hf Pd Sn Hf Pd Sn Hf Pd Sn Hf Pd Sn Hf Pd Sn Hf Pd Sn Hf Pd Sn Hf Pd Sn Hf Pd Sn Hf Pd Sn Hf Pd Sn Hf Pd Sn Hf Pd Sn Hf Pd Sn Hf Pd Sn Hf Pd Sn Hf Pd Sn Hf Pd Sn Hf Pd Sn Hf Pd Sn O O Y Y P P O O O O O O O O Y Y P P O O O O O O O O Y Y P P O O O O O O O O Y Y P P O O O O O O O O Y Y P P O O O O O O O O Y Y P P O O O O O O O O Y Y P P O O O O O O O O Y Y P P O O O O O O O O Y Y P P O O O O O O O O Y Y P P O O O O O O O O Y Y P P O O O O O O O O Y Y P P O O O O O O", "substrate_atoms": 90, "positions_from_the_learned_potential_A": [[-6.68, 3.12, 7.57], [-4.45, 1.55, 7.54], [-6.68, 6.2, 7.26], [-8.91, 0.0, 9.64], [-6.68, 4.73, 9.72], [-8.91, 3.16, 9.69], [-6.68, 3.15, 11.92], [-8.91, 1.58, 11.92], [-6.68, 0.0, 11.92], [-4.46, 0.0, 14.15], [-6.68, 4.73, 14.15], [-8.91, 3.15, 14.15], [-6.68, 3.15, 16.37], [-8.91, 1.58, 16.37], [-6.68, 0.0, 16.37], [-8.91, 0.0, 18.6], [-6.68, 4.73, 18.6], [-4.46, 3.15, 18.6], [-6.68, 3.15, 20.83], [-4.46, 1.58, 20.83], [-6.68, 0.0, 20.83], [-8.93, 6.29, 23.04], [-6.69, 4.73, 23.03], [-8.93, 3.16, 23.03], [-6.69, 3.12, 25.22], [-8.93, 1.57, 25.23], [-6.7, 0.03, 25.23], [-8.87, 6.22, 27.44], [-6.68, 4.61, 27.29], [-8.91, 3.05, 27.55], [-2.22, 3.12, 7.57], [-13.37, 1.55, 7.54], [-2.23, 6.2, 7.26], [-4.45, 0.0, 9.64], [-2.23, 4.73, 9.72], [-4.46, 3.16, 9.69], [-2.23, 3.15, 11.92], [-4.46, 1.58, 11.92], [-2.23, 0.0, 11.92], [-0.0, 0.0, 14.15], [-2.23, 4.73, 14.15], [-4.46, 3.15, 14.15], [-2.23, 3.15, 16.37], [-4.46, 1.58, 16.37], [-2.23, 0.0, 16.37], [-4.46, 0.0, 18.6], [-2.23, 4.73, 18.6], [-0.0, 3.15, 18.6], [-2.23, 3.15, 20.83], [-0.0, 1.58, 20.83], [-2.23, 0.0, 20.83], [-4.44, 6.29, 23.04], [-2.22, 4.73, 23.06], [-4.45, 3.16, 23.03], [-2.22, 3.16, 25.3], [-4.46, 1.56, 25.22], [-2.2, 0.04, 25.3], [-4.49, 6.19, 27.41], [-2.23, 4.66, 27.38], [-4.44, 3.02, 27.54], [-11.13, 3.12, 7.57], [-8.91, 1.55, 7.54], [-11.14, 6.2, 7.26], [-13.36, 0.0, 9.64], [-11.14, 4.73, 9.72], [-0.0, 3.16, 9.69], [-11.14, 3.15, 11.92], [0.0, 1.58, 11.92], [-11.14, 0.0, 11.92], [-8.91, 0.0, 14.15], [-11.14, 4.73, 14.15], [0.0, 3.15, 14.15], [-11.14, 3.15, 16.37], [0.0, 1.58, 16.37], [-11.14, 0.0, 16.37], [0.0, 0.0, 18.6], [-11.14, 4.73, 18.6], [-8.91, 3.15, 18.6], [-11.14, 3.15, 20.83], [-8.91, 1.58, 20.83], [-11.14, 0.0, 20.83], [-13.36, 0.01, 23.08], [-11.15, 4.73, 23.07], [-0.0, 3.15, 23.07], [-11.14, 3.16, 25.33], [-13.36, 1.58, 25.33], [-11.17, 0.03, 25.31], [-0.01, 0.06, 27.7], [-11.14, 4.68, 27.42], [-0.01, 3.1, 27.63], [-8.33, 2.98, 48.74], [-11.67, 3.4, 48.74], [-11.67, 5.44, 47.51], [-8.33, 0.95, 47.51], [-8.33, 4.0, 47.63], [-11.67, 2.39, 47.63], [-9.5, 5.03, 47.64], [-10.5, 1.35, 47.64], [-7.16, 5.03, 47.64], [-6.16, 1.35, 47.64], [-11.68, 3.3, 46.34], [-8.33, 3.09, 46.34], [-11.68, 6.13, 45.36], [-8.33, 0.26, 45.36], [-8.33, 2.44, 44.17], [-11.68, 3.95, 44.17], [-11.68, 0.81, 44.17], [-8.34, 5.58, 44.17], [-6.18, 1.79, 44.16], [-7.15, 4.59, 44.16], [-10.49, 1.8, 44.17], [-9.52, 4.59, 44.17], [-8.34, 0.24, 42.96], [-11.67, 6.15, 42.96], [-8.33, 3.0, 41.96], [-11.68, 3.39, 41.96], [-4.99, 5.56, 40.77], [-8.33, 0.83, 40.77], [-8.33, 3.98, 40.76], [-11.67, 2.41, 40.76], [-9.52, 4.96, 40.76], [-10.49, 1.43, 40.76], [-7.15, 4.96, 40.76], [-6.18, 1.42, 40.77], [-11.68, 3.39, 39.57], [-8.33, 3.0, 39.57], [-11.67, 6.15, 38.57], [-8.34, 0.24, 38.57], [-8.34, 2.41, 37.37], [-11.67, 3.98, 37.37], [-11.68, 0.82, 37.37], [-8.33, 5.56, 37.37], [-6.18, 1.81, 37.37], [-7.14, 4.58, 37.37], [-10.49, 1.81, 37.37], [-9.52, 4.57, 37.37], [-8.34, 0.24, 36.17], [-11.67, 6.15, 36.17], [-8.33, 3.0, 35.17], [-11.68, 3.39, 35.17], [-4.99, 5.56, 34.03], [-8.33, 0.83, 34.04], [-8.33, 3.97, 33.97], [-11.67, 2.42, 33.97], [-9.51, 4.96, 33.96], [-10.49, 1.42, 33.95], [-7.14, 4.96, 33.95], [-6.18, 1.43, 33.95], [-11.63, 3.4, 32.78], [-8.33, 2.99, 32.77], [-11.61, 6.1, 31.72], [-8.33, 0.23, 31.79], [-8.36, 2.34, 30.62], [-11.69, 3.95, 30.58], [-11.74, 0.87, 30.64], [-8.35, 5.47, 30.69], [-6.18, 1.84, 30.58], [-7.15, 4.54, 30.64], [-10.53, 1.81, 30.53], [-9.53, 4.5, 30.72], [-8.42, 0.09, 29.43], [-11.97, 0.05, 29.34], [-1.65, 2.98, 48.74], [-4.99, 3.4, 48.74], [-4.99, 5.44, 47.51], [-1.65, 0.95, 47.51], [-1.65, 4.0, 47.63], [-4.99, 2.39, 47.63], [-2.82, 5.03, 47.64], [-3.82, 1.35, 47.64], [-0.48, 5.03, 47.64], [-12.84, 1.35, 47.64], [-4.99, 3.3, 46.34], [-1.65, 3.09, 46.34], [-4.99, 6.13, 45.36], [-1.65, 0.26, 45.36], [-1.65, 2.44, 44.17], [-4.99, 3.95, 44.17], [-4.99, 0.81, 44.17], [-1.65, 5.58, 44.17], [-12.87, 1.79, 44.16], [-0.46, 4.59, 44.16], [-3.8, 1.8, 44.17], [-2.84, 4.59, 44.17], [-1.66, 0.24, 42.96], [-4.99, 6.15, 42.96], [-1.64, 3.0, 41.96], [-5.0, 3.39, 41.96], [-11.68, 5.56, 40.77], [-1.65, 0.83, 40.77], [-1.65, 3.98, 40.76], [-4.99, 2.41, 40.76], [-2.84, 4.96, 40.76], [-3.8, 1.43, 40.76], [-0.47, 4.96, 40.76], [-12.86, 1.42, 40.77], [-5.0, 3.39, 39.57], [-1.64, 3.0, 39.57], [-4.99, 6.15, 38.57], [-1.66, 0.24, 38.57], [-1.65, 2.41, 37.37], [-4.99, 3.98, 37.37], [-4.99, 0.82, 37.37], [-1.65, 5.56, 37.37], [-12.87, 1.81, 37.37], [-0.46, 4.58, 37.37], [-3.81, 1.81, 37.37], [-2.83, 4.57, 37.37], [-1.66, 0.24, 36.17], [-4.99, 6.15, 36.17], [-1.64, 3.0, 35.17], [-5.0, 3.39, 35.17], [-11.67, 5.56, 34.01], [-1.65, 0.84, 34.01], [-1.65, 3.97, 33.97], [-5.0, 2.42, 33.97], [-2.84, 4.96, 33.95], [-3.81, 1.43, 33.95], [-0.47, 4.96, 33.93], [-12.86, 1.43, 33.93], [-5.0, 3.4, 32.77], [-1.68, 3.0, 32.76], [-5.02, 6.15, 31.78], [-1.7, 0.28, 31.74], [-1.64, 2.43, 30.56], [-4.99, 4.02, 30.6], [-4.97, 0.9, 30.66], [-1.61, 5.53, 30.63], [-12.89, 1.86, 30.86], [-0.45, 4.54, 30.76], [-3.79, 1.88, 30.72], [-2.82, 4.58, 30.57], [-1.46, 0.1, 29.34], [-4.87, 6.28, 29.41]], "relaxed_positions_A": [[-6.68, 3.12, 7.57], [-4.45, 1.55, 7.54], [-6.68, 6.2, 7.26], [-8.91, 0.0, 9.64], [-6.68, 4.73, 9.72], [-8.91, 3.16, 9.69], [-6.68, 3.15, 11.92], [-8.91, 1.58, 11.92], [-6.68, 0.0, 11.92], [-4.46, 0.0, 14.15], [-6.68, 4.73, 14.15], [-8.91, 3.15, 14.15], [-6.68, 3.15, 16.37], [-8.91, 1.58, 16.37], [-6.68, 0.0, 16.37], [-8.91, 0.0, 18.6], [-6.68, 4.73, 18.6], [-4.46, 3.15, 18.6], [-6.68, 3.15, 20.83], [-4.46, 1.58, 20.83], [-6.68, 0.0, 20.83], [-8.93, 6.3, 23.05], [-6.69, 4.73, 23.04], [-8.93, 3.16, 23.04], [-6.69, 3.15, 25.25], [-8.92, 1.56, 25.24], [-6.69, 0.04, 25.23], [-8.89, 6.21, 27.41], [-6.69, 4.68, 27.32], [-8.91, 3.05, 27.56], [-2.22, 3.12, 7.57], [-13.37, 1.55, 7.54], [-2.23, 6.2, 7.26], [-4.45, 0.0, 9.64], [-2.23, 4.73, 9.72], [-4.46, 3.16, 9.69], [-2.23, 3.15, 11.92], [-4.46, 1.58, 11.92], [-2.23, 0.0, 11.92], [0.0, 0.0, 14.15], [-2.23, 4.73, 14.15], [-4.46, 3.15, 14.15], [-2.23, 3.15, 16.37], [-4.46, 1.58, 16.37], [-2.23, 0.0, 16.37], [-4.46, 0.0, 18.6], [-2.23, 4.73, 18.6], [0.0, 3.15, 18.6], [-2.23, 3.15, 20.83], [0.0, 1.58, 20.83], [-2.23, 0.0, 20.83], [-4.45, 6.3, 23.05], [-2.22, 4.74, 23.07], [-4.45, 3.16, 23.04], [-2.24, 3.18, 25.31], [-4.46, 1.56, 25.22], [-2.2, 0.05, 25.29], [-4.48, 6.2, 27.4], [-2.23, 4.71, 27.38], [-4.45, 3.04, 27.55], [-11.13, 3.12, 7.57], [-8.91, 1.55, 7.54], [-11.14, 6.2, 7.26], [-13.36, 0.0, 9.64], [-11.14, 4.73, 9.72], [0.0, 3.16, 9.69], [-11.14, 3.15, 11.92], [0.0, 1.58, 11.92], [-11.14, 0.0, 11.92], [-8.91, 0.0, 14.15], [-11.14, 4.73, 14.15], [0.0, 3.15, 14.15], [-11.14, 3.15, 16.37], [0.0, 1.58, 16.37], [-11.14, 0.0, 16.37], [0.0, 0.0, 18.6], [-11.14, 4.73, 18.6], [-8.91, 3.15, 18.6], [-11.14, 3.15, 20.83], [-8.91, 1.58, 20.83], [-11.14, 0.0, 20.83], [-13.37, 0.01, 23.08], [-11.15, 4.73, 23.07], [0.0, 3.14, 23.08], [-11.14, 3.18, 25.34], [-13.37, 1.58, 25.35], [-11.17, 0.03, 25.3], [-0.02, 0.02, 27.68], [-11.16, 4.7, 27.43], [-0.03, 3.08, 27.67], [-8.32, 2.94, 48.76], [-11.65, 3.36, 48.76], [-11.66, 5.39, 47.53], [-8.31, 0.9, 47.53], [-8.31, 3.95, 47.65], [-11.66, 2.35, 47.65], [-9.48, 4.99, 47.66], [-10.48, 1.31, 47.66], [-7.14, 4.99, 47.66], [-6.14, 1.31, 47.66], [-11.66, 3.25, 46.37], [-8.31, 3.05, 46.37], [-11.66, 6.09, 45.39], [-8.31, 0.22, 45.39], [-8.32, 2.39, 44.19], [-11.66, 3.91, 44.19], [-11.66, 0.77, 44.19], [-8.32, 5.53, 44.19], [-6.16, 1.75, 44.19], [-7.13, 4.55, 44.19], [-10.47, 1.76, 44.19], [-9.51, 4.55, 44.19], [-8.32, 0.19, 42.99], [-11.65, 6.11, 42.99], [-8.31, 2.96, 41.99], [-11.66, 3.34, 41.98], [-4.97, 5.52, 40.79], [-8.31, 0.78, 40.79], [-8.32, 3.93, 40.79], [-11.66, 2.37, 40.79], [-9.5, 4.92, 40.79], [-10.47, 1.39, 40.79], [-7.13, 4.92, 40.79], [-6.16, 1.38, 40.79], [-11.66, 3.34, 39.59], [-8.31, 2.96, 39.59], [-11.65, 6.11, 38.59], [-8.32, 0.19, 38.59], [-8.32, 2.37, 37.39], [-11.66, 3.93, 37.39], [-11.66, 0.78, 37.39], [-8.31, 5.52, 37.39], [-6.16, 1.77, 37.39], [-7.13, 4.54, 37.39], [-10.47, 1.77, 37.39], [-9.5, 4.53, 37.39], [-8.32, 0.19, 36.19], [-11.65, 6.11, 36.2], [-8.31, 2.96, 35.19], [-11.66, 3.34, 35.19], [-4.97, 5.51, 34.01], [-8.31, 0.78, 34.01], [-8.31, 3.92, 33.99], [-11.65, 2.38, 33.98], [-9.5, 4.91, 33.99], [-10.46, 1.38, 33.99], [-7.12, 4.91, 33.99], [-6.16, 1.38, 33.99], [-11.62, 3.36, 32.8], [-8.31, 2.94, 32.79], [-11.59, 6.05, 31.76], [-8.31, 0.17, 31.81], [-8.35, 2.27, 30.58], [-11.68, 3.92, 30.55], [-11.74, 0.81, 30.67], [-8.34, 5.42, 30.68], [-6.16, 1.77, 30.61], [-7.13, 4.49, 30.62], [-10.53, 1.76, 30.56], [-9.52, 4.44, 30.74], [-8.43, 0.05, 29.43], [-11.97, -0.03, 29.38], [-1.63, 2.94, 48.76], [-4.97, 3.36, 48.76], [-4.97, 5.39, 47.53], [-1.63, 0.9, 47.53], [-1.63, 3.95, 47.65], [-4.97, 2.35, 47.65], [-2.8, 4.99, 47.66], [-3.8, 1.31, 47.66], [-0.46, 4.99, 47.66], [-12.83, 1.31, 47.66], [-4.97, 3.25, 46.37], [-1.63, 3.05, 46.37], [-4.97, 6.09, 45.39], [-1.63, 0.22, 45.39], [-1.63, 2.39, 44.19], [-4.98, 3.91, 44.19], [-4.97, 0.77, 44.19], [-1.63, 5.53, 44.19], [-12.85, 1.75, 44.19], [-0.44, 4.55, 44.19], [-3.79, 1.76, 44.19], [-2.82, 4.55, 44.19], [-1.64, 0.19, 42.99], [-4.97, 6.11, 42.99], [-1.63, 2.96, 41.99], [-4.98, 3.34, 41.98], [-11.66, 5.52, 40.79], [-1.63, 0.78, 40.79], [-1.63, 3.93, 40.79], [-4.97, 2.37, 40.79], [-2.82, 4.92, 40.79], [-3.78, 1.39, 40.79], [-0.45, 4.92, 40.79], [-12.84, 1.38, 40.79], [-4.98, 3.34, 39.59], [-1.63, 2.96, 39.59], [-4.97, 6.11, 38.59], [-1.64, 0.19, 38.59], [-1.63, 2.37, 37.39], [-4.97, 3.93, 37.39], [-4.97, 0.78, 37.39], [-1.63, 5.52, 37.39], [-12.85, 1.77, 37.39], [-0.44, 4.54, 37.39], [-3.79, 1.77, 37.39], [-2.82, 4.53, 37.39], [-1.64, 0.19, 36.19], [-4.97, 6.11, 36.2], [-1.63, 2.96, 35.19], [-4.98, 3.34, 35.19], [-11.65, 5.51, 33.99], [-1.63, 0.8, 33.99], [-1.64, 3.92, 33.98], [-4.98, 2.37, 33.99], [-2.82, 4.91, 33.99], [-3.79, 1.39, 34.0], [-0.45, 4.91, 33.97], [-12.84, 1.39, 33.98], [-4.99, 3.35, 32.79], [-1.66, 2.94, 32.79], [-5.0, 6.09, 31.8], [-1.68, 0.22, 31.79], [-1.61, 2.36, 30.51], [-4.96, 3.95, 30.58], [-4.95, 0.84, 30.68], [-1.59, 5.49, 30.66], [-12.88, 1.8, 30.92], [-0.43, 4.5, 30.79], [-3.77, 1.81, 30.78], [-2.8, 4.54, 30.59], [-1.44, 0.09, 29.4], [-4.84, 6.22, 29.43]], "largest_force_eV_per_A": 0.047}, "run_times": ["structure search with the learned potential PET-MAD and D3 (234 atoms): 742 s on 16 vCPUs (AMD EPYC).", "r²SCAN+rVV10 potentials and edges of a bulk crystal in our DFT code, 2 runs (3 to 12 atoms): 12 to 15 s each on 16 vCPUs (Intel Xeon).", "HSE06 band edges of a bulk crystal in our DFT code, 2 runs (3 to 12 atoms): 8 to 9 s each on 16 vCPUs (AMD EPYC).", "r²SCAN+rVV10 relaxation of a slab in our DFT code, 3 runs (90 to 234 atoms): 194 to 3,002 s each on 16 vCPUs (AMD EPYC, Intel Xeon).", "r²SCAN+rVV10 single point of a slab in our DFT code, 3 runs (90 to 234 atoms): 45 to 837 s each on 16 vCPUs (AMD EPYC, Intel Xeon)."]}